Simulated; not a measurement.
{"step": "CH3C(C)CH* → CH3CC* + CH*", "face": "θ-CuAl₂(101)", "method": "r²SCAN+rVV10 single points in two plane-wave PAW programs, our DFT code and VASP 6.6.1 (at 600 eV, mostly on its GW or hard potentials, with real-space projectors and from a rough start in RPBE), on a saddle and the minima on its two sides, as rev-vdW-DF2 made them from a learned potential's path. They share the slab of 72 atoms, the k-mesh and the smearing. Both values are without spin, so that they can be compared. rev-vdW-DF2 found no moment at the saddle, though r²SCAN may have a lower, magnetic state. The minima needn't be the lowest states of the reactants and products, and a star marks what is adsorbed. This tests the programs, and says nothing of the functional's own error.", "bonded": {"before": "C to 4 Al; C to 1 Al and 1 Cu", "top": "C to 4 Al; C to 1 Al and 1 Cu; C to 2 Al and 1 Cu", "after": "C to 3 Al; C to 1 Al and 1 Cu; C to 2 Al and 1 Cu"}, "top_above_the_minimum_before_it_eV": {"our DFT code": 1.141, "VASP": 1.136, "difference": "0.005 eV, 0.4% of their mean size"}, "top_above_the_minimum_after_it_eV": {"our DFT code": 0.335, "VASP": 0.321, "difference": "0.014 eV, 4.3% of their mean size"}, "run_times": ["r²SCAN+rVV10 single point on a slab in our DFT code, with a search for lower electronic states, 3 runs (80 atoms): 151 to 328 s each on 16 vCPUs (Intel Xeon)."]}